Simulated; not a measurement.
{"material": "amorphous Si₅₁Y₄₂Sc₇ oxynitride with 27% N", "family": "silicate, aluminate and oxynitride glasses", "design": {"Al": 0, "Mg": 0, "Sr": 0, "La": 0, "Y": 42, "Sc": 7, "Ta": 0, "Ti": 0, "nitrogen": 27}, "nominal_atomic_percent": {"Si": 20.03, "Y": 16.5, "Sc": 2.75, "O": 44.33, "N": 16.4}, "method": "One small cell of this glass, which a learned potential quenched from the melt. r²SCAN in the DFT code relaxed the atoms without spin, in a cell whose volume the potential had set, and HSE06 was run on the result. A gap lies between a cell's highest filled and lowest empty levels at Γ, so tail and defect states count. The formation energy is from the elements' crystals and O₂ and N₂ molecules, with no correction. The quench is many orders of magnitude faster than any real melt's, and the glass has no hydrogen or pores, so a deposited film may be denser or lighter. This composition may crystallise, unmix or lose nitrogen when it is really melted.", "check_against_measurements": "None of these values has been checked against measurements.", "atoms_in_the_cell": {"N": 13, "O": 35, "Sc": 2, "Si": 16, "Y": 13}, "shows_crystalline_order": false, "formation_energy_ev_per_atom": -2.826, "r2scan_gap_ev": 3.612, "hse06_gap_ev": 4.537, "relaxation": {"converged": true, "steps": 7, "energy_change_ev": -0.126, "largest_force_left_ev_per_angstrom": 0.025}, "structure_from_the_learned_potential": {"cubic_cell_side_angstrom": 10.109, "positions_angstrom": {"N": [[5.135, 0.154, 3.352], [9.397, 4.989, 3.802], [8.809, 4.174, 8.968], [7.757, 0.559, 2.149], [4.8, 9.482, 8.994], [8.309, 3.312, 1.63], [6.617, 8.308, 2.186], [9.923, 0.927, 7.582], [1.975, 9.626, 8.96], [0.909, 3.641, 1.679], [6.806, 8.415, 7.3], [1.688, 5.976, 5.175], [0.785, 8.518, 6.434]], "O": [[7.722, 6.995, 9.589], [3.47, 3.713, 0.59], [2.006, 5.831, 0.383], [9.962, 4.29, 6.441], [2.414, 8.927, 4.261], [3.436, 7.555, 6.69], [3.186, 3.443, 6.577], [8.006, 6.032, 7.107], [2.581, 0.072, 1.556], [3.494, 2.395, 3.421], [3.78, 7.748, 0.944], [7.435, 0.137, 9.402], [0.178, 0.645, 0.721], [6.147, 2.673, 3.022], [9.697, 8.49, 8.855], [3.303, 0.42, 6.756], [7.34, 9.597, 4.727], [9.159, 5.755, 1.258], [0.716, 0.731, 4.774], [1.357, 3.36, 4.601], [0.788, 8.25, 1.072], [5.755, 3.274, 9.441], [7.509, 3.44, 6.578], [5.608, 6.066, 8.522], [8.326, 2.335, 4.185], [6.879, 6.706, 4.423], [6.143, 5.542, 2.301], [1.637, 6.417, 7.975], [4.786, 1.541, 1.17], [2.916, 5.177, 2.732], [9.895, 8.437, 3.961], [3.643, 1.821, 8.891], [4.5, 7.388, 3.669], [5.22, 4.278, 5.241], [6.254, 0.993, 7.176]], "Sc": [[3.32, 4.357, 4.665], [4.749, 9.386, 1.191]], "Si": [[4.441, 2.61, 10.091], [8.578, 4.428, 7.349], [5.964, 6.976, 3.061], [3.463, 0.226, 8.375], [1.876, 7.043, 6.487], [1.417, 9.669, 0.527], [0.912, 9.204, 4.823], [2.293, 4.554, 1.35], [6.939, 6.955, 8.141], [6.784, 9.724, 3.175], [7.741, 2.126, 2.679], [0.492, 4.753, 4.941], [4.828, 1.72, 2.847], [0.479, 9.481, 7.927], [6.347, 9.801, 8.236], [9.564, 4.446, 2.164]], "Y": [[4.411, 8.993, 5.313], [2.401, 7.343, 2.624], [8.524, 8.852, 0.803], [1.59, 2.068, 6.458], [5.236, 3.133, 7.137], [3.6, 7.03, 9.012], [7.103, 4.954, 0.368], [8.878, 1.956, 9.706], [0.035, 6.298, 9.489], [1.423, 1.75, 2.83], [8.204, 1.232, 6.02], [7.102, 4.46, 4.231], [8.386, 7.747, 5.46]]}}, "structure_relaxed_by_dft": {"cubic_cell_side_angstrom": 10.109, "positions_angstrom": {"N": [[5.151, 0.136, 3.337], [9.38, 4.999, 3.827], [8.823, 4.159, 8.954], [7.785, 0.554, 2.149], [4.799, 9.437, 8.957], [8.283, 3.342, 1.669], [6.61, 8.299, 2.162], [9.921, 0.948, 7.611], [1.983, 9.605, 8.95], [0.873, 3.654, 1.711], [6.877, 8.431, 7.292], [1.66, 5.974, 5.211], [0.787, 8.535, 6.44]], "O": [[7.753, 6.99, 9.582], [3.373, 3.642, 0.611], [2.001, 5.853, 0.453], [9.964, 4.26, 6.438], [2.418, 8.924, 4.244], [3.412, 7.577, 6.68], [3.176, 3.467, 6.6], [8.035, 6.025, 7.098], [2.617, 0.104, 1.516], [3.491, 2.376, 3.438], [3.809, 7.768, 0.949], [7.419, 0.154, 9.408], [0.215, 0.65, 0.719], [6.147, 2.653, 3.053], [9.699, 8.503, 8.871], [3.282, 0.438, 6.746], [7.361, 9.571, 4.704], [9.15, 5.777, 1.274], [0.724, 0.73, 4.773], [1.364, 3.371, 4.599], [0.814, 8.268, 1.084], [5.679, 3.341, 9.447], [7.501, 3.441, 6.561], [5.636, 6.109, 8.509], [8.339, 2.329, 4.19], [6.864, 6.692, 4.398], [6.101, 5.534, 2.286], [1.634, 6.436, 7.998], [4.817, 1.557, 1.172], [2.914, 5.145, 2.759], [9.924, 8.435, 3.96], [3.663, 1.795, 8.885], [4.494, 7.367, 3.66], [5.212, 4.25, 5.255], [6.249, 0.983, 7.167]], "Sc": [[3.31, 4.363, 4.716], [4.737, 9.408, 1.17]], "Si": [[4.405, 2.605, 10.102], [8.581, 4.409, 7.339], [5.957, 6.97, 3.036], [3.46, 0.205, 8.361], [1.855, 7.054, 6.505], [1.446, 9.669, 0.517], [0.926, 9.208, 4.826], [2.265, 4.55, 1.386], [6.984, 6.966, 8.123], [6.796, 9.706, 3.148], [7.745, 2.121, 2.687], [0.484, 4.749, 4.945], [4.831, 1.707, 2.859], [0.472, 9.485, 7.928], [6.359, 9.79, 8.224], [9.535, 4.469, 2.189]], "Y": [[4.385, 8.969, 5.277], [2.395, 7.301, 2.615], [8.538, 8.871, 0.783], [1.58, 2.076, 6.448], [5.222, 3.127, 7.148], [3.613, 7.086, 8.986], [7.103, 4.978, 0.36], [8.919, 1.978, 9.717], [0.04, 6.306, 9.508], [1.426, 1.754, 2.814], [8.195, 1.209, 6.012], [7.072, 4.449, 4.221], [8.418, 7.712, 5.399]]}}, "run_times": ["a learned potential's quench at 7 K/ps in LAMMPS, 4 melts to a run, 4 runs (400 to 402 atoms): 4,094 to 4,997 s each on 4 vCPUs (AMD EPYC).", "a learned potential's quench of 6 small cells in LAMMPS (79 atoms): 259 s on 4 vCPUs (AMD EPYC).", "r²SCAN relaxation, 6 runs (79 atoms): 24 to 37 s each on 16 vCPUs (AMD EPYC, Intel Xeon).", "r²SCAN single point, 6 runs (79 atoms): 6 to 15 s each on 16 vCPUs (AMD EPYC, Intel Xeon).", "HSE06 single point, 6 runs (79 atoms): 13 to 27 s each on 16 vCPUs (AMD EPYC, Intel Xeon)."]}